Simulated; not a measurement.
{"formula": "Cs4GeO4", "space_group": "P-1", "property": "band gap", "method": {"name": "HSE06, without phonons or spin–orbit coupling, but for the values that name the coupling", "program": "dft", "known_error": "In our tests on 31 oxides and halides of Zn, Cd, Ga, In, Ge, Sn or Sb, HSE06's gap was nearly always narrower than the measured one, by 0.55 eV on average."}, "notes": ["Coordinates of k are in the reciprocal axes of the conventional cell."], "caution": "The crystal's structure or ground state is in some doubt; see the notes after the results.", "structure": {"cell": {"a": 7.012, "b": 6.992, "c": 10.274, "alpha": 77.85, "beta": 74.27, "gamma": 68.23}, "sites": [["Cs", "2i", 0.131, 0.1952, 0.3641], ["Cs", "2i", 0.1147, 0.8048, 0.1397], ["Cs", "2i", 0.3122, 0.298, -0.0135], ["Cs", "2i", 0.3952, 0.2937, 0.6023], ["Ge", "2i", 0.3284, 0.7815, 0.758], ["O", "2i", 0.1051, 0.7189, 0.8618], ["O", "2i", 0.2571, 0.9146, 0.6008], ["O", "2i", 0.3747, 0.9577, 0.8387], ["O", "2i", 0.4454, 0.4439, 0.2667]], "relaxed_in": "r²SCAN", "starting_structure": "a guess, made by putting other elements into another crystal's structure, and relaxing or resizing it with learned potentials"}, "values": {"band_gap_eV": 3.72, "gap_type": "indirect", "valence_top_at": "zone-boundary point k = (0.5, 0.5, 0)", "conduction_bottom_at": "Γ", "least_direct_gap_eV": 3.81, "least_direct_gap_at": "Γ", "band_gap_with_spin_orbit_eV": 3.73}, "ground_state": {"method": "r²SCAN", "program": "dft", "energy_above_hull_meV_per_atom": 0, "band_gap_eV": 2.82, "magnetic_order": "none"}, "notes_on_the_results": {"notes": ["The gap with spin–orbit coupling is HSE06's, plus the 0.01 eV that the coupling adds to the gap in r²SCAN on this structure.", "The remaining notes are on the crystal's structure and ground state.", "The crystal's relaxation moved far from the starting structure."]}, "run_times": {"this_property": ["HSE06 single point with band energies (18 atoms, 24 k-points, bands at 5 k-points): 37 s on 32 vCPUs (Intel Xeon).", "r²SCAN+SOC single point with band energies (18 atoms, 24 k-points, with a search for the band edges over many further k-points): 26 s on 16 vCPUs (Intel Xeon).", "Together these used 27 vCPU-minutes.", "Of these, the runs added for a study of the band edges with spin–orbit coupling (methods run: r²SCAN+SOC) used 6.9 vCPU-minutes.", "A calculation may also rest on runs that weren't added for it."]}}